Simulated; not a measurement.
{"title": "Electromigration barriers: the Ir vacancy in IrAl", "crystal": {"formula": "IrAl", "structure": "CsCl type", "space group": "Pm-3m (221)", "note": "A pair of far-apart vacancies, one of each element, forms for about nothing in this crystal. ", "r²SCAN conventional cell's edges in Å, and its angles": [2.994, 2.994, 2.994, 90.0, 90.0, 90.0]}, "method": "Plane-wave PAW DFT in our DFT code, in a periodic cell of 108 sites, at the perfect crystal's lattice at 0 K, with no spin–orbit coupling or zero-point energy. The learned potential PET-MAD proposed the starting structures, and gives none of the values. Structures and vibrations are r²SCAN's, without spin, with 0.25 eV of Gaussian smearing and k-points about 0.25 Å⁻¹ apart. Energies are single points on an interpolated mesh that is three times as fine, extrapolated from 0.15 eV of smearing to none, each with a search for lower electronic and magnetic states at 0.35 Å⁻¹. PBEsol and RPBE take those structures, scaled to their own volumes of the crystal. The smooth cutoff's middle is 570 eV in r²SCAN and 360 eV in the others. Each energy is corrected to zero pressure, by r²SCAN's stress and bulk modulus.", "lab_check": "This method missed its lab check. The main method differed from the measured values of 12 energies of vacancies' formation and migration by 12% on average; 5 elements' activation energies of self-diffusion by 3% on average; 5 elements' diffusion coefficients at high temperatures by a factor of 6.9 on average (all too low); 7 tracers' activation energies in compounds by 27% on average (5 too high); and 4 tracers' diffusion coefficients in compounds by a factor of 110 on average (all too low). Those are in Al, Co, Cu, Mo, MoSi2, Ni2Si, Ni3Al, NiAl, TiAl and W, and we found no firm value for Ru, Rh or Ir. Only the compounds' tracers were outside our limits. Compounds were taken as exactly stoichiometric, though a slight excess of one element can move their energies by more than these misses.", "our_tests": "In r²SCAN, in five or six crystals of high symmetry, cells of over twice the size moved 24 single defects' formation energies by 2% on average (0.13 eV at most), and 10 vacancies' barriers by 2% (0.08 eV). One of those cells' 9 searches for an interstitial missed its lowest form, by 0.2 eV. Denser k-points moved such energies by under 1% on average, and prefactors by up to threefold. A second search, on another potential, repeated 20 of 20 defects' barriers, and VASP's single points differed on 13 by under 1% on average (0.04 eV at most). A search can still miss a lower form or route. ", "about": "As this defect travels it carries 1 Ir atom the other way. A migration barrier is the highest saddle of the lowest route found on which the defect advances without end, over the lowest form that has the same atoms, which needn't lie on that route. How much it carries depends on its number too, so the activation energy adds its formation energy, with atoms taken from or given to the bulk. That is an effective energy at 300 °C, with the chemical potentials that the bulk's single defects set at the exact composition. Rates are from classical harmonic transition-state theory, with the forms in equilibrium with each other, and are poor for barriers under about 0.15 eV. All methods use r²SCAN's vibrations of all the free atoms, in which any mode under 1.0 THz counts as that, but for a saddle's unstable one. Diffusion is that of a walk on the listed hops. A hop with no prefactor of its own takes that of r²SCAN's limiting one, and a form with no vibrations of its own takes the entropy of r²SCAN's lowest. The walk's count of parallel paths can be threefold off. The temperatures stand for a working chip, an accelerated test and the hottest step in making its wiring, at zero pressure. The current's force isn't calculated here. Lengths are in Å, volumes in Å³, charges in e and moments in μB. Bader charges are rough, and are left out where the program found their basins unstable.", "search": {"about": "The potential tried hops of near atoms of either element into an empty site, and of two in a chain where one alone fell back. The defect had to stay within about 5 Å across, with at most three further misplaced atoms or empty sites. It sought no saddle over 7 eV. r²SCAN screened the likely hops by single points, and refined the lowest routes by climbing-image elastic bands.", "on the potential": {"forms": 7, "elastic bands": 20}, "in r²SCAN": {"single points": 10, "relaxations": 3, "elastic bands": 2}}, "effective formation energy of its lowest form, eV": {"PBEsol": 0.12}, "supercell": [[8.9808, 8.9808, 0.0], [8.9808, 0.0, 8.9808], [8.9808, -8.9808, 0.0]], "perfect crystal, in r²SCAN": {"Al": {"mean Bader charge": 2.33, "mean Bader volume": 4.0}, "Ir": {"mean Bader charge": -2.33, "mean Bader volume": 22.9}}, "forms, with energies over each method's lowest": [{"form": 1, "energy, eV": {"r²SCAN": 0.0, "PBEsol": 0.0, "RPBE": 0.0}, "in r²SCAN": {"parts": [{"part": "Ir vacancy", "neighbours": {"Al": "8 at 2.46", "Ir": "6 at 3.02"}, "neighbours in the perfect cell": {"Al": "8 at 2.59", "Ir": "6 at 2.99"}, "neighbours' mean Bader charges": {"Al": 2.27, "Ir": -2.91}}], "structure": {"elements, in order": "Al54Ir53", "positions": [[10.3993, -7.5624, 1.4184], [4.485, -1.495, 1.495], [4.485, 1.4949, 1.4949], [13.4712, -7.4865, 4.4904], [13.4712, -4.4904, 1.4942], [7.4859, -4.4958, 1.4949], [7.486, -1.4948, 1.4948], [7.4859, -1.495, 4.4959], [7.486, 1.4948, 1.4948], [7.4859, 1.495, 4.4958], [16.5432, -7.5624, 7.5623], [7.4859, 4.4958, 1.4949], [16.4674, -4.4904, 4.4904], [16.5431, -1.4184, 1.4185], [10.4758, -4.4959, 1.4949], [10.4751, -4.4904, 4.4904], [10.4756, -1.4948, 1.4948], [10.4758, -1.4949, 4.4959], [10.3993, -1.4184, 7.5623], [10.4756, 1.4948, 1.4948], [10.4758, 1.495, 4.4959], [10.3993, 1.4185, 7.5624], [10.4758, 4.4959, 1.4949], [10.4751, 4.4904, 4.4904], [19.4566, -4.4959, 7.4858], [10.3993, 7.5624, 1.4185], [19.4566, -1.4949, 4.4849], [13.4713, -4.4904, 4.4904], [13.4712, -4.4904, 7.4865], [13.4767, -1.495, 1.495], [13.4712, -1.4943, 4.4904], [13.4658, -1.4949, 7.4858], [13.4767, 1.495, 1.4949], [13.4712, 1.4943, 4.4904], [13.4657, 1.495, 7.4858], [13.4713, 4.4904, 1.4943], [13.4712, 4.4904, 4.4904], [13.4712, 4.4904, 7.4865], [13.4712, 7.4865, 4.4904], [22.4575, -1.4949, 7.4858], [16.4666, -4.4959, 7.4858], [16.4666, -1.4949, 4.4849], [16.4668, -1.4948, 7.486], [16.5432, 1.4184, 1.4184], [16.4667, 1.495, 4.4849], [16.4668, 1.4948, 7.486], [16.4673, 4.4904, 4.4904], [16.4667, 4.4959, 7.4858], [16.5431, 7.5624, 7.5623], [19.4564, -1.4948, 7.486], [19.4566, 1.495, 4.4849], [19.4565, 1.4948, 7.486], [19.4566, 4.4959, 7.4858], [22.4575, 1.495, 7.4858], [2.991, -2.9909, 0.0], [3.0184, 0.0, 0.0], [2.991, 0.0, 2.9909], [2.9909, 2.9909, 0.0], [5.99, -5.9899, 0.0], [5.9869, -2.9939, 0.0], [5.9881, -2.9928, 2.9928], [6.0052, 0.0, 0.0], [5.9869, 0.0, 2.9939], [5.9899, 0.0, 5.9899], [5.9869, 2.994, 0.0], [5.988, 2.9928, 2.9927], [5.9899, 5.9899, 0.0], [8.9808, -5.9625, 0.0], [8.9808, -5.9899, 2.9909], [8.9808, -2.9756, 0.0], [8.9808, -2.994, 2.9939], [8.9808, -2.9909, 5.9899], [8.9808, 0.0001, 0.0], [8.9809, 0.0, 2.9756], [8.9808, 0.0, 5.9624], [8.9809, 2.9757, -0.0001], [8.9809, 2.9939, 2.9939], [8.9808, 2.9909, 5.9899], [8.9808, 5.9625, 0.0], [8.9808, 5.9899, 2.9909], [11.9664, -5.9952, 2.9855], [11.9736, -5.988, 5.988], [11.9747, -2.9939, 0.0], [11.9736, -2.9928, 2.9928], [11.9664, -2.9856, 5.9952], [11.9565, 0.0, 0.0], [11.9748, 0.0, 2.994], [11.9717, 0.0, 5.9899], [11.9748, 2.994, 0.0], [11.9737, 2.9928, 2.9928], [11.9664, 2.9856, 5.9952], [11.9664, 5.9952, 2.9856], [11.9736, 5.988, 5.988], [14.9761, -5.9952, 5.9952], [14.976, -2.9856, 2.9856], [14.9688, -2.9928, 5.988], [14.9432, 0.0, 0.0], [14.9707, 0.0, 2.9909], [14.9676, 0.0, 5.9868], [14.9761, 2.9856, 2.9856], [14.9688, 2.9928, 5.988], [14.976, 5.9952, 5.9952], [17.9616, -2.9939, 5.9868], [17.9616, 0.0, 3.0184], [17.9616, 0.0, 6.0051], [17.9616, 2.994, 5.9868], [20.9556, 0.0, 5.9868]]}}}, {"form": 2, "energy, eV": {"r²SCAN": 3.71, "PBEsol": 3.52, "RPBE": 3.32}, "in r²SCAN": {"parts": ["Ir vacancy", "Al on Ir's site", "Ir on Al's site"], "the parts' distances from each other, from an antisite's lattice site": [2.99, 2.59, 2.59], "other atoms far off any site, with that distance": [["Ir", 0.64]]}}, {"form": 3, "energy, eV": {"r²SCAN": 4.45, "PBEsol": 4.3, "RPBE": 3.98}, "in r²SCAN": {"parts": ["Al vacancy", "Al on Ir's site", "Al on Ir's site", "Ir on Al's site"], "the parts' distances from each other, from an antisite's lattice site": [2.59, 2.59, 4.23, 2.99, 2.59, 2.59], "other atoms far off any site, with that distance": [["Ir", 0.73]]}}], "hops, with energies likewise": [{"hop": 1, "from form": 2, "to form": 3, "moves": ["Al goes 2.07 Å along about ⟨111⟩, from Al's site to Ir's site"], "saddle, eV": {"r²SCAN": 4.46, "PBEsol": 4.3, "RPBE": 3.99}}, {"hop": 2, "from form": 1, "to form": 2, "moves": ["Al goes 2.67 Å along about ⟨111⟩, from Al's site to Ir's site", "Ir goes 2.09 Å, from Ir's site to Al's site"], "saddle, eV": {"r²SCAN": 4.75, "PBEsol": 4.54, "RPBE": 4.2}, "r²SCAN Vineyard prefactor from form 1, THz": 28.0}], "directions": {"in any direction": {"the hops in one period of r²SCAN's route, each in some orientation and sense": [2, 1, 1, 2], "limiting hop": {"r²SCAN": 2, "PBEsol": 2, "RPBE": 2}, "migration barrier, eV": {"r²SCAN": 4.75, "PBEsol": 4.54, "RPBE": 4.2, "spread": "0.55 eV, or 12% of their mean size"}, "activation energy, with its formation, eV": {"PBEsol": 4.66}, "r²SCAN migration volume": 4.0, "rates": {"r²SCAN unstable mode, i THz": 2.6, "r²SCAN Vineyard prefactor from form 1, in the fixed cell, THz": 28.0, "prefactor with thermal expansion, as used, THz": 180.0, "log10 of the passages over one such saddle each way, per second, over the number of defects in the lowest form": {"100 °C": {"r²SCAN": -49.9, "PBEsol": -47.1, "RPBE": -42.4, "spread": 7.5}, "300 °C": {"r²SCAN": -27.5, "PBEsol": -25.7, "RPBE": -22.7, "spread": 4.8}, "400 °C": {"r²SCAN": -21.3, "PBEsol": -19.8, "RPBE": -17.2, "spread": 4.1}}}, "log10 of the defect's own diffusion coefficient at 300 °C, in cm²/s": {"r²SCAN": -42.2, "PBEsol": -40.4, "RPBE": -37.4}, "limiting saddle, in r²SCAN": {"moving atoms": [{"element": "Al", "off the straight line": 0.16, "neighbours": {"Ir": "1 at 2.36, 2 at 2.80, 1 at 2.86, 2 at 3.13", "Al": "1 at 2.53, 2 at 2.63, 1 at 2.65, 2 at 2.69, 1 at 2.72"}}, {"element": "Ir", "off the straight line": 0.04, "neighbours": {"Al": "1 at 2.36, 2 at 2.44, 1 at 2.56, 1 at 2.69, 2 at 2.92", "Ir": "2 at 2.71"}}], "structure": {"elements, in order": "Al54Ir53", "positions": [[8.9294, -8.8307, 0.15], [4.3008, -1.3124, 1.338], [4.4548, 1.4827, 1.4827], [13.4674, -7.4818, 4.4904], [13.4674, -4.4904, 1.4989], [7.4979, -4.4815, 1.4922], [7.4817, -1.4902, 1.4928], [7.4968, -1.4959, 4.4829], [7.4883, 1.4876, 1.4875], [7.4948, 1.4807, 4.4772], [16.4476, -7.4487, 7.4367], [7.4948, 4.4772, 1.4806], [16.4648, -4.4898, 4.491], [16.4476, -1.544, 1.532], [10.4653, -4.5364, 1.5008], [10.4856, -4.4906, 4.4901], [10.4895, -1.4883, 1.4883], [10.4792, -1.4897, 4.4972], [10.6586, -1.2658, 7.7149], [10.4903, 1.4884, 1.4883], [10.4896, 1.4819, 4.4848], [10.505, 1.5142, 7.4257], [10.4896, 4.4848, 1.4818], [10.496, 4.4904, 4.4903], [19.4546, -4.4926, 7.501], [10.505, 7.4258, 1.5141], [19.4546, -1.4798, 4.4882], [13.4342, -4.5032, 4.4775], [13.4741, -4.4935, 7.4765], [13.481, -1.4881, 1.4856], [13.4741, -1.5043, 4.4872], [13.4396, -1.4576, 7.5231], [13.475, 1.4892, 1.4892], [13.4706, 1.4953, 4.5017], [13.2816, 1.338, 7.6683], [13.4706, 4.5018, 1.4953], [13.4783, 4.5032, 4.5031], [13.4748, 4.486, 7.4899], [13.4748, 7.4899, 4.486], [22.467, -1.4856, 7.4951], [16.4896, -4.4958, 7.5189], [16.4896, -1.4618, 4.4849], [16.4731, -1.4935, 7.4873], [16.4139, 1.5918, 1.5918], [16.4787, 1.4923, 4.4993], [16.4625, 1.4928, 7.4906], [16.4775, 4.4958, 4.4957], [16.4776, 4.483, 7.4848], [16.5104, 7.4853, 7.4852], [19.4705, -1.488, 7.4928], [19.4461, 1.5009, 4.4443], [19.4703, 1.4883, 7.4924], [19.46, 4.4973, 7.4911], [22.4618, 1.4856, 7.4926], [3.0239, -3.058, -0.0244], [2.2232, 0.5992, 0.5991], [3.0129, -0.0027, 3.1244], [3.0129, 3.1244, -0.0027], [5.9771, -5.9806, 0.0024], [5.9878, -2.9879, 0.0045], [5.9842, -2.9795, 2.9864], [6.0308, -0.0114, -0.0114], [5.9919, -0.0053, 2.9811], [5.9982, -0.0015, 5.985], [5.9919, 2.9811, -0.0053], [5.9933, 2.9872, 2.9872], [5.9982, 5.985, -0.0016], [8.9478, -6.0373, 0.0087], [8.967, -5.9623, 3.0184], [8.9952, -2.9734, 0.0059], [8.9911, -2.9788, 2.9888], [8.9983, -2.9855, 5.9952], [9.0156, 0.0059, 0.0059], [8.9937, 0.0028, 2.9794], [8.9826, -0.0103, 6.007], [8.9937, 2.9795, 0.0028], [8.9895, 2.9927, 2.9926], [8.9892, 2.9974, 5.975], [8.9826, 6.0071, -0.0104], [8.9892, 5.975, 2.9974], [11.9694, -5.9862, 2.9945], [11.9713, -5.9917, 5.998], [11.9803, -2.954, 0.0017], [11.9714, -2.9827, 2.9891], [11.9721, -2.9865, 5.9942], [12.0061, -0.0046, -0.0047], [11.9791, 0.0045, 2.9533], [12.0047, -0.0244, 5.9227], [11.9791, 2.9534, 0.0044], [11.9776, 2.9932, 2.9931], [11.9918, 2.9925, 5.9837], [11.9918, 5.9838, 2.9924], [11.9794, 5.9886, 5.9885], [14.9649, -5.979, 5.9773], [14.9649, -3.0034, 3.0018], [14.9738, -2.9929, 5.9878], [15.0561, 0.0068, 0.0067], [14.9579, 0.0025, 3.0002], [14.9686, 0.0045, 5.9928], [14.9394, 3.0143, 3.0142], [14.965, 2.9865, 6.0012], [14.9734, 5.9947, 5.9946], [17.9679, -2.992, 5.9887], [17.9287, 0.0088, 2.9435], [17.976, 0.006, 6.0073], [17.9719, 2.9888, 6.002], [20.9611, 0.0018, 6.0268]]}}}}, "for reference, copper's vacancy, calculated alike": {"migration barrier, eV": {"r²SCAN": 0.81, "PBEsol": 0.82, "RPBE": 0.69}, "activation energy, with its formation, eV": {"r²SCAN": 1.96, "PBEsol": 2.07, "RPBE": 1.68}}, "doubts": ["Some of these results are doubtful; see the notes after them."], "notes_on_the_results": {"doubts": ["In r²SCAN and RPBE one defect would take over 5% of the sites (stoichiometric) at some temperature up to 400 °C, so the dilute model gives no values there."]}, "run_times": ["r²SCAN relaxation of the crystal, and its stresses in each functional, in our DFT code (2 atoms): 17 s on 16 vCPUs (AMD EPYC).", "r²SCAN relaxation in our DFT code, 3 runs (107 to 108 atoms): 9 to 82 s each on 16 vCPUs (AMD EPYC).", "r²SCAN single point, with a search for lower electronic states, in our DFT code, 4 runs (107 to 108 atoms): 19 to 27 s each on one H200.", "PBEsol single point, with a search for lower electronic states, in our DFT code, 6 runs (107 to 108 atoms): 12 to 19 s each on one H200.", "RPBE single point, with a search for lower electronic states, in our DFT code, 5 runs (107 to 108 atoms): 14 to 17 s each on one H200.", "r²SCAN vibrations in our DFT code, 3 runs (107 to 108 atoms): 11 to 484 s each on one H200.", "r²SCAN vibrations in our DFT code (108 atoms): 11 s on one H100.", "search for forms and paths on a learned potential (107 atoms): 420 s on 16 vCPUs (AMD EPYC).", "r²SCAN single points on proposed structures in our DFT code, 2 runs (107 atoms): 120 to 204 s each on 16 vCPUs (AMD EPYC).", "r²SCAN relaxation in our DFT code (107 atoms): 12 s on one H200.", "r²SCAN climbing-image elastic band in our DFT code, 2 runs (107 atoms): 22 to 32 s each on one H200.", "RPBE single point, with a search for lower electronic states, in our DFT code (107 atoms): 14 s on one H100.", "r²SCAN single point, with a search for lower electronic states, in our DFT code, 2 runs (107 atoms): 21 to 23 s each on one H100."]}